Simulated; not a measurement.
{"formula": "GaPO4·H2O", "space_group": "C2/c", "property": "effective masses", "method": {"name": "r²SCAN without spin–orbit coupling or phonons, as the bare bands' conductivity masses, averaged over each edge's carriers at 300 K", "program": "The DFT code and BoltzTraP2 26.3.1", "known_error": "In our tests against HSE06 with spin–orbit coupling, r²SCAN's mean masses were 8% off for the electrons of 12 semiconductors and 13% off for the holes of nine, which were mostly too light."}, "notes": ["A carrier's mass is the harmonic mean over directions.", "The distance to the next band is the least at one k-point, among the states within 0.1 eV of the edge.", "The remaining notes are on the crystal's structure and ground state.", "The gap in r²SCAN is typically 20 to 30% too narrow, by our tests."], "structure": {"cell": {"a": 6.618, "b": 7.661, "c": 7.25, "beta": 114.6}, "sites": [["Ga", "4c", 0.25, 0.25, 0], ["H", "8f", 0.0915, 0.0412, 0.7003], ["P", "4e", 0, 0.4187, 0.25], ["O", "4e", 0, 0.8819, 0.25], ["O", "8f", 0.0271, 0.306, 0.0887], ["O", "8f", 0.2095, 0.4647, 0.8479]], "relaxed_in": "r²SCAN", "starting_structure": "a guess, made by putting other elements into another crystal's structure, and relaxing or resizing it with learned potentials"}, "values": {"electron_mass_mₑ": 0.5, "electron_masses_by_direction_mₑ": {"at 11° from [10−1]": 0.46, "along b": 0.51, "at 5° from [101]": 0.54}, "electron_density_of_states_mass_mₑ": 0.49, "effective_density_of_conduction_states_at_300_K_per_cm3": 8.7e+18, "conduction_bottom_at": "Γ", "distance_to_the_next_conduction_band_eV": 1.87, "hole_mass_mₑ": 2.9, "hole_masses_by_direction_mₑ": {"at 6° from [10−1]": 1.9, "along b": 3.3, "along [101]": 4.6}, "hole_density_of_states_mass_mₑ": 2.7, "effective_density_of_valence_states_at_300_K_per_cm3": 1.1e+20, "valence_top_at": "Γ", "distance_to_the_next_valence_band_eV": 0.18}, "ground_state": {"method": "r²SCAN", "program": "dft", "energy_above_hull_meV_per_atom": 0, "magnetic_order": "none"}, "run_times": {"this_property": ["r²SCAN single point with band energies, 5 runs (18 atoms, 63 k-points): from 4 s (bands at 107 k-points) to 15 s (bands at 320 k-points) on 16 vCPUs, summing to 51 s.", "BoltzTraP2, band interpolation and Boltzmann transport (18 atoms, 4 bands, 496 irreducible k-points): 10 s on 4 vCPUs (Intel Xeon).", "Together these used 14 vCPU-minutes."]}}